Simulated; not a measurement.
{"formula": "Sr3GdSb3", "space_group": "Cc", "property": "band gap", "method": {"name": "HSE06, without phonons or spin–orbit coupling, but for the values that name the coupling", "program": "dft", "known_error": "In our tests on 150 semiconductors to which it gave 1 to 4 eV, HSE06 missed the measured gap by 0.3 eV on average, and was up to about 1 eV too narrow in ionic ones."}, "notes": ["HSE06's band edges were sought on its k-mesh, at points where the ground state's bands lie at or near their edges, and where its own levels pointed to a narrower gap. So a place that symmetry doesn't fix is usually taken from those bands, and is only rough.", "That is with the moments along c, and is only an estimate, since a magnet's band edges may be other states in the two methods.", "Coordinates of k are in the reciprocal axes of the conventional cell.", "The remaining notes are on the crystal's structure and ground state.", "r²SCAN+rVV10 can choose the wrong magnetic order, or give one to a crystal that really has none."], "structure": {"cell": {"a": 9.779, "b": 13.711, "c": 8.469, "beta": 124.89}, "sites": [["Sr", "4a", 0, 0.0005, 0], ["Sr", "4a", 0.1027, 0.2484, 0.2142], ["Sr", "4a", 0.3127, 0.181, 0.8472], ["Gd", "4a", 0.0655, 0.429, 0.8516], ["Sb", "4a", 0.2353, 0.3851, 0.6016], ["Sb", "4a", 0.3259, 0.0585, 0.4872], ["Sb", "4a", 0.4267, 0.3091, 0.2232]], "relaxed_in": "r²SCAN+rVV10", "starting_structure": "a guess, made by putting other elements into another crystal's structure, and relaxing or resizing it with learned potentials"}, "values": {"band_gap_eV": 1.06, "gap_type": "indirect", "valence_top_at": "Γ", "conduction_bottom_at": "near k = (0.73, 0.48, −0.35)", "least_direct_gap_eV": 1.26, "least_direct_gap_at": "Γ", "band_gap_with_spin_orbit_eV": 0.88}, "ground_state": {"method": "r²SCAN+rVV10", "program": "dft", "energy_above_hull_meV_per_atom": 0, "band_gap_eV": 0.87, "band_gap_with_spin_orbit_eV": 0.68, "magnetic_order": "antiferromagnetic"}, "notes_on_the_results": {"notes": ["The gap with spin–orbit coupling is HSE06's, less the 0.18 eV that the coupling takes from the gap in r²SCAN+rVV10 on this structure."]}, "run_times": {"this_property": ["HSE06 single point with band energies (14 atoms, 3×3×3 k-mesh, bands at 7 k-points, spin-polarised): 1.7 min on 16 vCPUs (Intel Xeon).", "PBEsol+U single point (14 atoms, 8 k-points, spin-polarised): 27 s on 4 vCPUs (Intel Xeon).", "HSE06 single point (14 atoms, 3×3×3 k-mesh, spin-polarised): 1.9 min on 16 vCPUs (Intel Xeon).", "Together these used 59 vCPU-minutes."]}}